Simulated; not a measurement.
{"formula": "Fr2B12H12", "space_group": "Fm-3", "property": "orbital make-up of the electronic states", "method": {"name": "r²SCAN, with Löwdin's projections of the states", "program": "our DFT code", "known_error": "In our tests on 61 crystals, our DFT code and VASP agreed within 0.05 eV on a centre and 1 point on a share nine times in ten, but another choice of orbitals often changes a share by 10 to 60% of itself, and typically moves a centre by 0.1 eV, or by 0.3 for an early metal's d and 0.7 for a metal's p."}, "notes": ["Our DFT code projects the states on free atoms' orbitals, made orthogonal by Löwdin's method, and our own script averages over energy, so counts and shares are approximate.", "A shell's centre is the mean energy of the middle 80% of its filled states, over all its element's atoms, and its marks are the means around their 10% and 90% points. Its count includes its share of the bonds, so a formally empty shell has one too.", "Energies are from the valence-band top, and states are counted down to −12 eV, or −17 for B 2p. A shell may have gaps between its marks, so its centre is a mean and needn't be a level. Weight in a distant band can pull a mark far out, and the centre too.", "The shares of the highest filled and the lowest empty state are means over any states that are degenerate with them. Those within 0.3 eV can differ, since a flatter band nearby can outweigh that state.", "The values leave out spin–orbit coupling.", "The remaining notes are on the crystal's structure and ground state.", "Nearly all the compounds of Fr from which the hull is built are copies of like elements' compounds, so a missing competing phase is likelier than usual.", "The gap in r²SCAN is typically 20 to 30% too narrow, by our tests."], "caution": "Some of these results are doubtful; see the notes after them.", "structure": {"cell": {"a": 11.463}, "sites": [["Fr", "8c", 0.25, 0.25, 0.25], ["B", "48h", 0, 0.0774, 0.1254], ["H", "48h", 0, 0.1317, 0.2147]], "relaxed_in": "r²SCAN", "starting_structure": "a guess, made by putting other elements into another crystal's structure, with its cell estimated from like compounds, by learned potentials and a fit to DFT's volumes"}, "values": {"filled_shells": {"B 2p": {"electrons_per_atom": 2.4, "centre_eV": -2.08, "lower_mark_eV": -7.6, "upper_mark_eV": 0.0}, "H 1s": {"electrons_per_atom": 1.0, "centre_eV": -2.28, "lower_mark_eV": -5.6, "upper_mark_eV": -0.2}}, "shares_within_0.3_eV_of_the_valence_band_top_percent": {"B 2p": 82, "H 1s": 16, "the rest": 2}, "shares_within_0.3_eV_of_the_conduction_band_bottom_percent": {"H 1s": 11, "B 2p": 6, "the rest": 83}, "shares_of_the_highest_filled_state_percent": {"B 2p": 97, "the rest": 3}, "shares_of_the_lowest_empty_state_percent": {"H 1s": 11, "B 2p": 6, "the rest": 83}}, "ground_state": {"method": "r²SCAN", "program": "our DFT code", "energy_above_hull_meV_per_atom": 0, "magnetic_order": "none"}, "notes_on_the_results": {"notes": ["The rest of the states lies in shells that aren't named, such as most elements' outer s, or in no orbital, as between the atoms. At the conduction-band bottom it is so large that the named shells are a poor description. Most metals' empty p shells aren't projected on, so their neighbours' counts and shares take in part of that weight."]}, "run_times": {"this_property": ["Our DFT code, r²SCAN single point with density of states (26 atoms, 4×4×4 k-mesh, 9×9×9 k-mesh for the density of states): 20 s on 16 vCPUs (Intel Xeon)."]}}